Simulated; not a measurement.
{"material": "P6₃/mmc K₃As(0001) on R-3c AlF₃(10-11)", "family": "junctions of semiconductors and insulators", "design": {"substrate": "AlF3", "film": "K3As", "fit": 1}, "method": "One abrupt interface between two stoichiometric slabs in vacuum, at 0 K, with the film strained to the substrate. Indices are on the axes of each space group's standard setting. Each crystal was relaxed beforehand in r²SCAN+rVV10 in VASP. The learned potential PET-MAD ranked its faces and endings, and with D3 chose the arrangement, and but for magnetic metals and some other magnets set the film's thinning and inner displacements and each slab's far face, which DFT holds as they are. r²SCAN+rVV10 in our DFT code (PAW, 480 eV, dipole correction) relaxed up to 6 Å on each side of the interface, and the same atoms of each slab alone, for up to three pairs of endings. The values are those of the pair with the highest work of separation less the cost of its two cuts, which is the potential's less what the bare slabs gain in DFT. Band edges are those of the unstrained bulk crystals in HSE06, plus any spin–orbit shift from r²SCAN in VASP, lined up by the atoms' potentials in each slab's middle, and followed to the interface along any field there.", "check_against_measurements": {"summary": "The valence offsets were compared with published measurements on 103 pairs, whatever face was measured, and the conduction offsets on 40, many of them derived from measured gaps. They were 0.91 and 0.93 eV off (root mean square). Half of the valence offsets were within 0.38 eV, but 19 missed by over 1 eV, and the worst by 3.9 eV. Sorted afterwards, those with a face that is said to be made neutral by a partly filled plane, or with a warning of a field, did no better than predicting no change, and those with a gap of over 6 eV were about 1.2 eV off. The work and the dipole are unchecked. About a fifth of the library was added after this comparison: most of its magnets, ordered alloys and semimetals, every crystal of over 24 atoms, and those with Pr, Nd or a noble gas.", "properties": {"valence offset": {"bar": "missed, with a mean error in a change of 0.92 eV, against a bar of 0.35 and 1.76 for predicting no change", "least_change_taken_as_resolved": "0.95 eV"}, "conduction offset": {"bar": "missed, with a mean error in a change of 0.70 eV, against a bar of 0.35 and 1.42 for predicting no change", "least_change_taken_as_resolved": "0.95 eV"}}}, "known_limit": "Our DFT code often warns that a k-mesh, which is shifted off Γ, lacks the crystal's symmetry. For 107 bulk crystals with that warning, the HSE06 gaps were within 0.1 eV of VASP's. Its effect on the slabs is untested.", "warnings": ["Nothing tests how far the two crystals would react in time, or whether this interface could be grown. Other faces, endings or oxygen contents can give very different values."], "caution": "Some of these results are doubtful; see the notes after them.", "substrate": {"formula": "AlF3", "space_group": "R-3c", "lattice_lengths_A": [4.795, 4.795, 12.48], "face": "(10-11)", "cells_in_the_ending": 2, "outer_planes_before_relaxing": "F, F₂ at 0.4 Å, Al₂ at 1.0 Å, F₂ at 1.6 Å", "on_the_relaxed_bare_face": "each element's outermost atom lies at a depth of 0.0 Å for F and 1.5 Å for Al", "hse06_gap_eV": 10.75, "r2scan_rvv10_gap_without_spin_orbit_coupling_eV": 9.22, "spin_orbit_coupling_included": false, "bare_ionisation_energy_eV": 14.06, "bare_electron_affinity_eV": 3.32}, "film": {"formula": "K3As", "space_group": "P6_3/mmc", "lattice_lengths_A": [5.755, 5.755, 10.17], "face": "(0001)", "cells_in_the_ending": 1, "outer_planes_before_relaxing": "K, KAs at 1.7 Å", "on_the_relaxed_bare_face": "each element's outermost atom lies at a depth of 0.0 Å for K and 1.8 Å for As", "note": "The lattice lengths are the unstrained crystal's, and the bare levels the strained film's.", "hse06_gap_eV": 0.73, "r2scan_rvv10_gap_without_spin_orbit_coupling_eV": 0.5, "spin_orbit_coupling_included": true, "bare_ionisation_energy_eV": 2.34, "bare_electron_affinity_eV": 1.61}, "fit": "3 cells of K₃As(0001) on 4 of AlF₃(10-11), with [01-10] along [1-210], in 84.1 Å² and 220 atoms; the film is strained by +1.6% and −3.8% in the plane and +0.4% along its normal", "values": {"valence_offset_eV": 8.56, "conduction_offset_eV": -1.46, "work_of_separation_J_per_m2": 0.62, "shortest_distance_across_A": 2.35, "interface_dipole_eV": -3.16, "alignment": "straddling (type I), with the lower conduction edge in K₃As and the higher valence edge in K₃As"}, "standard_errors": {}, "definitions": {"valence_offset_eV": "The film's valence edge less the substrate's.", "conduction_offset_eV": "The film's conduction edge less the substrate's.", "work_of_separation_J_per_m2": "The energy to part the interface into two relaxed slabs, with the film still strained.", "shortest_distance_across_A": "The shortest distance between an atom of the substrate and one of the film.", "interface_dipole_eV": "How far joining raises the film's levels against the substrate's, from where a common vacuum level puts them."}, "search": ["the learned potential PET-MAD, with D3's dispersion, relaxed 32 placings, and has a work of separation of 0.76 J/m² for this one", "AlF₃(10-11) is made neutral by a partly filled outer plane, and ends, before relaxing and in 2 cells of its face, in F, F₂ at 0.4 Å, Al₂ at 1.0 Å, F₂ at 1.6 Å", "K₃As ends, before relaxing and in one cell of its face, in K, KAs at 1.7 Å"], "other_endings": [], "bonding": "shortest distance across 2.35 Å (As–Al, the film's atom first); contacts within 1.17 times their covalent radii and 0.7 Å of both atoms' shortest: As–Al 1.2 per nm² at 2.35 Å, K–F 15.5 per nm² at 2.55–3.02 Å", "structure": {"cell_A": [[-9.59, 0.0, 0.0], [4.795, -8.768, 0.0], [0.0, 0.0, 60.48]], "symbols": "F F F Al Al F F F F F F Al Al F F F F F F Al Al F F F F F F Al Al F F F F F F Al Al F F F F F F Al Al F F F F F F Al Al F F F F F F Al Al F F F F F F Al Al F F F F F F Al Al F F F F F F Al Al F F F F F F Al Al F F F F F F Al Al F F F F F F Al Al F F F F F F Al Al F F F F F F Al Al F F F F F F Al Al F F F F F F Al Al F F F F F F Al Al F F F F F F Al Al F F F K K As K K K As K K K As K K K As K K K As K K K As K K K As K K K As K K K As K K K As K K K As K K K As K K K As K K K As K K K As K", "substrate_atoms": 160, "positions_from_the_learned_potential_A": [[4.54, -8.57, 7.2], [0.14, -3.13, 8.48], [-2.34, -3.41, 7.29], [4.35, -7.99, 8.72], [-1.7, -3.61, 8.77], [-5.97, -4.31, 9.3], [-0.98, -5.08, 9.33], [-4.67, -6.45, 9.3], [-1.74, -2.35, 9.93], [1.38, -4.39, 10.2], [-3.34, -4.29, 9.74], [0.01, -5.33, 10.83], [-4.83, -5.07, 10.47], [-1.38, -6.22, 11.35], [-8.62, -1.73, 11.25], [-5.25, -3.81, 11.66], [-0.52, -3.84, 11.69], [-3.79, -5.88, 11.81], [-1.45, -1.5, 12.2], [-2.43, -6.78, 12.66], [0.03, -2.39, 12.66], [-3.35, -3.3, 13.25], [1.44, -3.3, 13.25], [-1.91, -5.36, 13.65], [0.48, -0.97, 13.65], [-3.35, -7.42, 14.05], [-0.96, -3.03, 14.05], [-4.8, -8.32, 14.64], [-2.4, -3.93, 14.64], [0.96, -4.83, 15.22], [-3.84, -4.83, 15.22], [-2.88, -2.51, 15.62], [-5.28, -6.89, 15.62], [-1.44, -4.57, 16.02], [-6.24, -4.57, 16.02], [-0.0, -5.47, 16.61], [-4.8, -5.47, 16.61], [-0.96, -1.99, 17.19], [-3.35, -6.37, 17.19], [0.48, -4.05, 17.59], [-4.31, -4.05, 17.59], [-0.96, -6.11, 17.99], [-5.75, -6.11, 17.99], [-2.4, -7.01, 18.58], [-0.0, -2.62, 18.58], [-3.84, -7.91, 19.16], [-1.44, -3.52, 19.16], [-0.48, -1.2, 19.56], [-2.88, -5.58, 19.56], [0.96, -3.26, 19.96], [-3.84, -3.26, 19.96], [-4.8, -8.54, 20.55], [-2.4, -4.16, 20.55], [-5.75, -5.06, 21.13], [-0.96, -5.06, 21.13], [-4.31, -7.12, 21.53], [-1.91, -2.74, 21.53], [1.43, -4.77, 21.99], [-3.33, -4.79, 21.99], [-0.02, -5.69, 22.49], [-4.78, -5.7, 22.45], [-1.46, -6.63, 23.17], [0.95, -2.23, 23.1], [-5.35, -4.32, 23.47], [-0.55, -4.29, 23.59], [-3.86, -6.34, 23.96], [-1.49, -1.95, 23.95], [-2.47, -7.35, 24.45], [-0.0, -2.8, 24.46], [-3.3, -3.89, 24.85], [1.4, -3.74, 25.09], [-1.81, -6.05, 25.6], [0.44, -1.43, 25.56], [-3.33, -8.03, 25.89], [-0.91, -3.5, 25.98], [-7.14, -4.2, 26.43], [-2.29, -4.49, 26.07], [-1.54, -0.84, 27.01], [-2.98, -4.51, 27.57], [-4.99, -7.51, 27.6], [2.14, -4.18, 7.2], [2.53, -7.51, 8.48], [0.05, -7.8, 7.29], [1.95, -3.61, 8.72], [0.7, -8.0, 8.77], [-3.57, -8.7, 9.3], [-3.38, -0.69, 9.33], [-7.07, -2.06, 9.3], [0.66, -6.74, 9.93], [-1.02, -0.01, 10.2], [-0.94, -8.67, 9.74], [-2.39, -0.95, 10.83], [-7.22, -0.69, 10.47], [-3.78, -1.84, 11.35], [-6.23, -6.11, 11.25], [-2.86, -8.2, 11.66], [1.88, -8.23, 11.69], [-6.19, -1.5, 11.81], [0.95, -5.88, 12.2], [-4.83, -2.39, 12.66], [2.43, -6.78, 12.66], [-0.96, -7.68, 13.25], [3.84, -7.68, 13.25], [-4.31, -0.97, 13.65], [2.88, -5.36, 13.65], [-5.75, -3.03, 14.05], [1.44, -7.42, 14.05], [-7.19, -3.93, 14.64], [-0.0, -8.32, 14.64], [-1.44, -0.45, 15.22], [-6.24, -0.45, 15.22], [-0.48, -6.89, 15.62], [-7.68, -2.51, 15.62], [-3.84, -0.19, 16.02], [-8.63, -0.19, 16.02], [-2.4, -1.09, 16.61], [-7.19, -1.09, 16.61], [1.44, -6.37, 17.19], [-5.75, -1.99, 17.19], [2.88, -8.43, 17.59], [-1.91, -8.43, 17.59], [-3.35, -1.72, 17.99], [-8.15, -1.72, 17.99], [-4.8, -2.62, 18.58], [2.4, -7.01, 18.58], [-6.24, -3.52, 19.16], [0.96, -7.91, 19.16], [1.91, -5.58, 19.56], [-5.28, -1.2, 19.56], [3.35, -7.64, 19.96], [-1.44, -7.64, 19.96], [-7.19, -4.16, 20.55], [-0.0, -8.54, 20.55], [-8.15, -0.68, 21.13], [-3.35, -0.68, 21.13], [-6.71, -2.74, 21.53], [0.48, -7.12, 21.53], [-0.95, -0.39, 21.99], [-5.74, -0.4, 21.99], [-2.4, -1.3, 22.48], [-7.19, -1.33, 22.46], [-3.87, -2.2, 23.07], [3.33, -6.59, 23.01], [-2.96, -8.72, 23.49], [1.86, -8.65, 23.59], [-6.25, -1.96, 23.96], [0.92, -6.31, 23.93], [-4.81, -2.92, 24.37], [2.43, -7.11, 24.41], [-0.97, -8.3, 25.05], [3.85, -8.04, 24.98], [-4.11, -1.62, 25.49], [2.93, -5.7, 25.42], [-5.55, -3.59, 25.89], [1.53, -7.71, 25.92], [4.61, -8.73, 26.4], [-4.52, -0.08, 26.08], [1.76, -5.26, 27.57], [-4.85, -0.2, 27.7], [-7.36, -2.8, 27.4], [2.71, -6.53, 53.28], [-3.61, -0.69, 51.51], [-0.37, -0.7, 51.5], [2.76, -6.54, 49.76], [-0.47, -0.69, 48.06], [-3.67, -0.69, 46.35], [2.69, -6.53, 46.35], [-0.47, -0.69, 44.64], [2.74, -6.53, 42.96], [-3.65, -0.69, 41.24], [-0.42, -0.69, 41.25], [2.74, -6.53, 39.53], [-0.47, -0.69, 37.86], [-3.67, -0.69, 36.14], [2.69, -6.53, 36.14], [-0.47, -0.69, 34.43], [2.98, -6.32, 32.52], [-3.65, -0.68, 32.04], [-0.44, -0.74, 31.04], [2.25, -7.4, 29.01], [-6.88, -0.69, 53.28], [1.19, -3.61, 51.51], [-5.16, -3.62, 51.5], [-6.83, -0.69, 49.76], [-5.27, -3.61, 48.06], [1.12, -3.61, 46.35], [-6.9, -0.69, 46.35], [-5.27, -3.61, 44.64], [-6.85, -0.69, 42.96], [1.14, -3.61, 41.24], [-5.21, -3.61, 41.25], [-6.85, -0.69, 39.53], [-5.27, -3.61, 37.86], [1.12, -3.61, 36.14], [-6.9, -0.69, 36.14], [-5.27, -3.61, 34.43], [-7.12, -0.64, 32.65], [1.15, -3.89, 30.04], [-5.18, -3.52, 31.15], [-6.71, -1.01, 29.34], [-2.09, -3.61, 53.28], [-3.61, -6.53, 51.51], [-0.37, -6.55, 51.5], [-2.03, -3.61, 49.76], [-0.47, -6.53, 48.06], [-3.67, -6.53, 46.35], [-2.11, -3.61, 46.35], [-0.47, -6.53, 44.64], [-2.06, -3.61, 42.96], [-3.65, -6.53, 41.24], [-0.42, -6.53, 41.25], [-2.06, -3.61, 39.53], [-0.47, -6.53, 37.86], [-3.67, -6.53, 36.14], [-2.11, -3.61, 36.14], [-0.47, -6.53, 34.43], [-1.87, -3.88, 32.5], [-3.62, -6.36, 29.92], [-0.41, -6.68, 31.15], [-2.58, -2.38, 29.11]], "relaxed_positions_A": [[4.54, -8.57, 7.2], [0.14, -3.13, 8.48], [-2.34, -3.41, 7.29], [4.35, -7.99, 8.72], [-1.7, -3.61, 8.77], [-5.97, -4.31, 9.3], [-0.98, -5.08, 9.33], [-4.67, -6.45, 9.3], [-1.74, -2.35, 9.93], [1.38, -4.39, 10.2], [-3.34, -4.29, 9.74], [0.01, -5.33, 10.83], [-4.83, -5.07, 10.47], [-1.38, -6.22, 11.35], [-8.62, -1.73, 11.25], [-5.25, -3.81, 11.66], [-0.52, -3.84, 11.69], [-3.79, -5.88, 11.81], [-1.45, -1.5, 12.2], [-2.43, -6.78, 12.66], [0.03, -2.39, 12.66], [-3.35, -3.3, 13.25], [1.44, -3.3, 13.25], [-1.91, -5.36, 13.65], [0.48, -0.97, 13.65], [-3.35, -7.42, 14.05], [-0.96, -3.03, 14.05], [-4.8, -8.32, 14.64], [-2.4, -3.93, 14.64], [0.96, -4.83, 15.22], [-3.84, -4.83, 15.22], [-2.88, -2.51, 15.62], [-5.28, -6.89, 15.62], [-1.44, -4.57, 16.02], [-6.24, -4.57, 16.02], [0.0, -5.47, 16.61], [-4.8, -5.47, 16.61], [-0.96, -1.99, 17.19], [-3.35, -6.37, 17.19], [0.48, -4.05, 17.59], [-4.31, -4.05, 17.59], [-0.96, -6.11, 17.99], [-5.75, -6.11, 17.99], [-2.4, -7.01, 18.58], [0.0, -2.62, 18.58], [-3.84, -7.91, 19.16], [-1.44, -3.52, 19.16], [-0.48, -1.2, 19.56], [-2.88, -5.58, 19.56], [0.96, -3.26, 19.96], [-3.84, -3.26, 19.96], [-4.8, -8.54, 20.55], [-2.4, -4.16, 20.55], [-5.75, -5.06, 21.13], [-0.96, -5.06, 21.13], [-4.31, -7.12, 21.53], [-1.91, -2.74, 21.53], [1.41, -4.73, 21.92], [-3.33, -4.8, 21.94], [-0.0, -5.66, 22.54], [-4.75, -5.74, 22.52], [-1.38, -6.63, 23.18], [0.91, -2.1, 23.22], [-5.33, -4.34, 23.44], [-0.46, -4.21, 23.61], [-3.74, -6.35, 23.93], [-1.53, -1.95, 23.95], [-2.31, -7.41, 24.58], [-0.05, -2.67, 24.63], [-3.29, -3.93, 24.84], [1.4, -3.53, 25.2], [-1.59, -5.99, 25.52], [0.08, -1.37, 25.89], [-3.06, -7.9, 26.01], [-1.02, -3.5, 26.01], [-7.14, -4.18, 26.45], [-2.32, -4.58, 26.08], [-2.48, -0.72, 26.64], [-3.16, -4.71, 27.48], [-5.57, -7.46, 27.36], [2.14, -4.18, 7.2], [2.53, -7.51, 8.48], [0.05, -7.8, 7.29], [1.95, -3.61, 8.72], [0.7, -8.0, 8.77], [-3.57, -8.7, 9.3], [-3.38, -0.69, 9.33], [-7.07, -2.06, 9.3], [0.66, -6.74, 9.93], [-1.02, -0.01, 10.2], [-0.94, -8.67, 9.74], [-2.39, -0.95, 10.83], [-7.22, -0.69, 10.47], [-3.78, -1.84, 11.35], [-6.23, -6.11, 11.25], [-2.86, -8.2, 11.66], [1.88, -8.23, 11.69], [-6.19, -1.5, 11.81], [0.95, -5.88, 12.2], [-4.83, -2.39, 12.66], [2.43, -6.78, 12.66], [-0.96, -7.68, 13.25], [3.84, -7.68, 13.25], [-4.31, -0.97, 13.65], [2.88, -5.36, 13.65], [-5.75, -3.03, 14.05], [1.44, -7.42, 14.05], [-7.19, -3.93, 14.64], [0.0, -8.32, 14.64], [-1.44, -0.45, 15.22], [-6.24, -0.45, 15.22], [-0.48, -6.89, 15.62], [-7.68, -2.51, 15.62], [-3.84, -0.19, 16.02], [-8.63, -0.19, 16.02], [-2.4, -1.09, 16.61], [-7.19, -1.09, 16.61], [1.44, -6.37, 17.19], [-5.75, -1.99, 17.19], [2.88, -8.43, 17.59], [-1.91, -8.43, 17.59], [-3.35, -1.72, 17.99], [-8.15, -1.72, 17.99], [-4.8, -2.62, 18.58], [2.4, -7.01, 18.58], [-6.24, -3.52, 19.16], [0.96, -7.91, 19.16], [1.91, -5.58, 19.56], [-5.28, -1.2, 19.56], [3.35, -7.64, 19.96], [-1.44, -7.64, 19.96], [-7.19, -4.16, 20.55], [0.0, -8.54, 20.55], [-8.15, -0.68, 21.13], [-3.35, -0.68, 21.13], [-6.71, -2.74, 21.53], [0.48, -7.12, 21.53], [-0.97, -0.4, 21.95], [-5.75, -0.43, 21.93], [-2.42, -1.28, 22.53], [-7.2, -1.33, 22.51], [-3.87, -2.27, 23.01], [3.35, -6.58, 22.98], [-2.83, -8.7, 23.51], [1.81, -8.66, 23.59], [-6.25, -2.03, 23.9], [1.04, -6.23, 23.85], [-4.81, -2.96, 24.35], [2.53, -7.07, 24.47], [-0.72, -8.34, 25.04], [3.8, -8.06, 24.94], [-4.2, -1.68, 25.38], [2.94, -5.58, 25.39], [-5.54, -3.57, 25.86], [1.43, -7.38, 25.89], [4.02, -9.18, 27.32], [-4.15, -0.12, 26.08], [1.46, -5.17, 27.4], [-4.84, -0.23, 27.59], [-7.16, -2.85, 27.5], [2.43, -6.65, 53.14], [-3.88, -0.81, 51.37], [-0.64, -0.82, 51.36], [2.49, -6.66, 49.62], [-0.74, -0.81, 47.93], [-3.95, -0.81, 46.21], [2.41, -6.65, 46.21], [-0.74, -0.81, 44.5], [2.46, -6.65, 42.82], [-3.92, -0.81, 41.11], [-0.69, -0.81, 41.11], [2.46, -6.65, 39.39], [-0.74, -0.81, 37.72], [-3.95, -0.81, 36.01], [2.41, -6.65, 36.01], [-0.74, -0.81, 34.29], [2.31, -6.08, 32.5], [-3.68, -0.87, 31.63], [-0.78, -1.11, 29.57], [1.74, -7.22, 28.89], [-7.16, -0.81, 53.14], [0.91, -3.73, 51.37], [-5.44, -3.74, 51.36], [-7.1, -0.81, 49.62], [-5.54, -3.73, 47.93], [0.85, -3.73, 46.21], [-7.18, -0.81, 46.21], [-5.54, -3.73, 44.5], [-7.13, -0.81, 42.82], [0.87, -3.73, 41.11], [-5.49, -3.73, 41.11], [-7.13, -0.81, 39.39], [-5.54, -3.73, 37.72], [0.85, -3.73, 36.01], [-7.18, -0.81, 36.01], [-5.54, -3.73, 34.29], [-7.2, -0.84, 32.41], [0.87, -3.92, 29.71], [-5.57, -3.62, 31.05], [-6.98, -0.7, 28.95], [-2.36, -3.73, 53.14], [-3.88, -6.65, 51.37], [-0.64, -6.67, 51.36], [-2.31, -3.73, 49.62], [-0.74, -6.65, 47.93], [-3.95, -6.65, 46.21], [-2.38, -3.73, 46.21], [-0.74, -6.65, 44.5], [-2.33, -3.73, 42.82], [-3.92, -6.65, 41.11], [-0.69, -6.65, 41.11], [-2.33, -3.73, 39.39], [-0.74, -6.65, 37.72], [-3.95, -6.65, 36.01], [-2.38, -3.73, 36.01], [-0.74, -6.65, 34.29], [-2.41, -4.34, 32.2], [-4.05, -6.44, 29.54], [-0.75, -6.95, 31.03], [-3.78, -2.51, 28.66]], "largest_force_eV_per_A": 0.077}, "notes_on_the_results": {"warnings": ["AlF₃'s bare levels, and so the dipole, are those of its partly filled plane, and may be far from a real surface's. So may the line-up, where the crystals hardly bond.", "The joined cell has rearranged, moving an atom of F in AlF₃ by 1.6 Å and an atom of K in K₃As by 2.0 Å, and another search could end elsewhere.", "Alone, the slab of AlF₃ has rearranged, moving an atom of F by 1.7 Å, much as in the joined cell. Its bare levels are that slab's, and the work is measured against it."]}, "run_times": ["structure search with the learned potential PET-MAD and D3 (220 atoms): 1,078 s on 16 vCPUs (AMD EPYC).", "r²SCAN+rVV10 potentials and edges of a bulk crystal in our DFT code, 2 runs (8 atoms): 5 to 9 s each on 16 vCPUs (AMD EPYC).", "HSE06 band edges of a bulk crystal in our DFT code, 2 runs (8 atoms): 9 to 10 s each on 16 vCPUs (AMD EPYC, Intel Xeon).", "r²SCAN+rVV10 relaxation of a slab in our DFT code, 3 runs (60 to 220 atoms): 64 to 2,385 s each on 16 vCPUs (Intel Xeon).", "r²SCAN+rVV10 single point of a slab in our DFT code (220 atoms): 290 s on 60 vCPUs (Intel Xeon).", "r²SCAN+rVV10 single point of a slab in our DFT code, 2 runs (60 to 160 atoms): 108 to 192 s each on 16 vCPUs (Intel Xeon)."]}